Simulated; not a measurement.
{"series": "Wet etching by NH₂O⁻, with 3 further water molecules: SiF₃ bound to a bridging C", "what_changes": "the group that leaves", "about": "These values are gathered from the members' own records, and the series may have further members that aren't given here. A pair of members is compared in the methods that have both. The methods disagree on it if two put it in opposite orders, each by more than any stated margin, and it's otherwise too close to tell if one is within that margin. Signs are counted likewise. A percentage is null where the mean size is within the margin. Agreement between methods doesn't show that they're right.", "quantities": [{"quantity": "the free-energy barrier at 25 °C, in kJ/mol, as the largest rise from the separate reactants, their complex or an intermediate", "methods_and_checks": ["Each cluster is a free molecule, whose name gives the bond that breaks after a dash, or as atoms 1 and 2 of its SMILES, and one step's rate isn't a film's etch rate. The functionals' values are def2-TZVPD single points by PySCF 2.15.1, in SMD water unless another continuum is named, on B3LYP-D4's structures, which a learned potential proposed, and with B3LYP-D4's vibrations. Any CCSD(T) is Psi4 1.11's DLPNO, with MP2's correction to the basis limit and ωB97M-V's solvation. The separate reactants are the cluster alone, and the etchant with its waters, each at 1 mol/L but for water, which is pure. Every method's barrier is along the path whose top is the lowest found by ωB97M-V, though it may start from a minimum beside that path, and every method's highest free energy is on that same path, which needn't be the lowest by the other methods. These calculations missed their check against measurements. ωB97M-V's barriers are 13 kJ/mol (17%) off on average for molecules in water, and order 49 of 53 clearly different pairs rightly, but its differences are about as far off as the measured ones are large. Against films' etch rates it's 27 kJ/mol (30%) off for Si, Ge and their compounds, and 44 (54%) too low for metals' oxides. It orders only 24 of 35 clear pairs of films rightly, and wrongly makes nitride faster than silica in dilute HF, and Ge slower than Si in H₂O₂."], "members": [{"member": "SiF₃–CH₃", "note": "Associative.", "ωB97M-V": 123.8, "PBE0-D3(BJ)": 131.6, "r²SCAN-D4": 121.1, "LC-ωPBE-D3(BJ)": 126.9, "CCSD(T)": 136.5, "ωB97M-V in C-PCM": 139.5}, {"member": "SiF₃–CH₂SiH₃", "note": "Associative.", "ωB97M-V": 127.6, "PBE0-D3(BJ)": 136.1, "r²SCAN-D4": 123.1, "LC-ωPBE-D3(BJ)": 133.3, "CCSD(T)": 139.2, "ωB97M-V in C-PCM": 140.4}], "agreement": {"margin": 4.0, "all methods": {"on_each_member's_sign": {"agree": 2, "disagree": 0}, "on_each_pair's_order": {"agree": 0, "disagree": 0, "too_close_to_tell": 1}}, "PBE0-D3(BJ) against ωB97M-V": {"on_each_member's_sign": {"agree": 2, "disagree": 0}, "on_each_pair's_order": {"agree": 0, "disagree": 0, "too_close_to_tell": 1}, "mean_difference": 8.15, "mean_absolute_difference_as_percent_of_the_mean_size": 6.5, "mean_absolute_difference_in_changes_between_members_as_percent_of_their_mean_size": null}, "r²SCAN-D4 against ωB97M-V": {"on_each_member's_sign": {"agree": 2, "disagree": 0}, "on_each_pair's_order": {"agree": 0, "disagree": 0, "too_close_to_tell": 1}, "mean_difference": -3.6, "mean_absolute_difference_as_percent_of_the_mean_size": 2.9, "mean_absolute_difference_in_changes_between_members_as_percent_of_their_mean_size": null}, "LC-ωPBE-D3(BJ) against ωB97M-V": {"on_each_member's_sign": {"agree": 2, "disagree": 0}, "on_each_pair's_order": {"agree": 0, "disagree": 0, "too_close_to_tell": 1}, "mean_difference": 4.4, "mean_absolute_difference_as_percent_of_the_mean_size": 3.5, "mean_absolute_difference_in_changes_between_members_as_percent_of_their_mean_size": null}, "CCSD(T) against ωB97M-V": {"on_each_member's_sign": {"agree": 2, "disagree": 0}, "on_each_pair's_order": {"agree": 0, "disagree": 0, "too_close_to_tell": 1}, "mean_difference": 12.1, "mean_absolute_difference_as_percent_of_the_mean_size": 9.7, "mean_absolute_difference_in_changes_between_members_as_percent_of_their_mean_size": null}, "ωB97M-V in C-PCM against ωB97M-V": {"on_each_member's_sign": {"agree": 2, "disagree": 0}, "on_each_pair's_order": {"agree": 0, "disagree": 0, "too_close_to_tell": 1}, "mean_difference": 14.3, "mean_absolute_difference_as_percent_of_the_mean_size": 11.3, "mean_absolute_difference_in_changes_between_members_as_percent_of_their_mean_size": null}}}, {"quantity": "the path's highest free energy above the separate reactants at 25 °C, in kJ/mol", "methods_and_checks": ["Each cluster is a free molecule, whose name gives the bond that breaks after a dash, or as atoms 1 and 2 of its SMILES, and one step's rate isn't a film's etch rate. The functionals' values are def2-TZVPD single points by PySCF 2.15.1, in SMD water unless another continuum is named, on B3LYP-D4's structures, which a learned potential proposed, and with B3LYP-D4's vibrations. Any CCSD(T) is Psi4 1.11's DLPNO, with MP2's correction to the basis limit and ωB97M-V's solvation. The separate reactants are the cluster alone, and the etchant with its waters, each at 1 mol/L but for water, which is pure. Every method's barrier is along the path whose top is the lowest found by ωB97M-V, though it may start from a minimum beside that path, and every method's highest free energy is on that same path, which needn't be the lowest by the other methods. These calculations missed their check against measurements. ωB97M-V's barriers are 13 kJ/mol (17%) off on average for molecules in water, and order 49 of 53 clearly different pairs rightly, but its differences are about as far off as the measured ones are large. Against films' etch rates it's 27 kJ/mol (30%) off for Si, Ge and their compounds, and 44 (54%) too low for metals' oxides. It orders only 24 of 35 clear pairs of films rightly, and wrongly makes nitride faster than silica in dilute HF, and Ge slower than Si in H₂O₂."], "members": [{"member": "SiF₃–CH₃", "ωB97M-V": 73.5, "PBE0-D3(BJ)": 88.3, "r²SCAN-D4": 76.8, "LC-ωPBE-D3(BJ)": 79.8, "CCSD(T)": 91.1, "ωB97M-V in C-PCM": 82.0}, {"member": "SiF₃–CH₂SiH₃", "ωB97M-V": 66.4, "PBE0-D3(BJ)": 82.1, "r²SCAN-D4": 67.8, "LC-ωPBE-D3(BJ)": 74.8, "CCSD(T)": 85.1, "ωB97M-V in C-PCM": 73.3}], "agreement": {"margin": 4.0, "all methods": {"on_each_member's_sign": {"agree": 2, "disagree": 0}, "on_each_pair's_order": {"agree": 1, "disagree": 0}}, "PBE0-D3(BJ) against ωB97M-V": {"on_each_member's_sign": {"agree": 2, "disagree": 0}, "on_each_pair's_order": {"agree": 1, "disagree": 0}, "mean_difference": 15.2, "mean_absolute_difference_as_percent_of_the_mean_size": 21.8, "mean_absolute_difference_in_changes_between_members_as_percent_of_their_mean_size": 12.7}, "r²SCAN-D4 against ωB97M-V": {"on_each_member's_sign": {"agree": 2, "disagree": 0}, "on_each_pair's_order": {"agree": 1, "disagree": 0}, "mean_difference": 2.35, "mean_absolute_difference_as_percent_of_the_mean_size": 3.4, "mean_absolute_difference_in_changes_between_members_as_percent_of_their_mean_size": 26.8}, "LC-ωPBE-D3(BJ) against ωB97M-V": {"on_each_member's_sign": {"agree": 2, "disagree": 0}, "on_each_pair's_order": {"agree": 1, "disagree": 0}, "mean_difference": 7.35, "mean_absolute_difference_as_percent_of_the_mean_size": 10.5, "mean_absolute_difference_in_changes_between_members_as_percent_of_their_mean_size": 29.6}, "CCSD(T) against ωB97M-V": {"on_each_member's_sign": {"agree": 2, "disagree": 0}, "on_each_pair's_order": {"agree": 1, "disagree": 0}, "mean_difference": 18.1, "mean_absolute_difference_as_percent_of_the_mean_size": 25.9, "mean_absolute_difference_in_changes_between_members_as_percent_of_their_mean_size": 15.5}, "ωB97M-V in C-PCM against ωB97M-V": {"on_each_member's_sign": {"agree": 2, "disagree": 0}, "on_each_pair's_order": {"agree": 1, "disagree": 0}, "mean_difference": 7.7, "mean_absolute_difference_as_percent_of_the_mean_size": 11.0, "mean_absolute_difference_in_changes_between_members_as_percent_of_their_mean_size": 22.5}}}]}